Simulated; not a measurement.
{"formula": "Cu6GaAl", "space_group": "Pmm2", "property": "orbital make-up of the electronic states", "method": {"name": "r²SCAN, with Löwdin's projections of the states", "program": "our DFT code", "known_error": "In our tests on 61 crystals, our DFT code and VASP agreed within 0.05 eV on a centre and 1 point on a share nine times in ten, but another choice of orbitals often changes a share by 10 to 60% of itself, and typically moves a centre by 0.1 eV, or by 0.3 for an early metal's d and 0.7 for a metal's p."}, "notes": ["Our DFT code projects the states on free atoms' orbitals, made orthogonal by Löwdin's method, and our own script averages over energy, so counts and shares are approximate.", "A shell's centre is the mean energy of the middle 80% of its filled states, over all its element's atoms, and its marks are the means around their 10% and 90% points. Its count includes its share of the bonds, so a formally empty shell has one too.", "Energies are from the Fermi level, and states are counted down to −12 eV, or −17 for Ga 4s, Ga 4p and Al 3p. A shell may have gaps between its marks, so its centre is a mean and needn't be a level. Weight in a distant band can pull a mark far out, and the centre too.", "Densities of states are of both spins, and are converged to about 5%, except beside narrow peaks and in dips. Those at the Fermi level are averaged over about 0.1 eV, so beside a steep edge they take in its tail.", "The rest of the states lies in shells that aren't named, such as most elements' outer s, or in no orbital, as between the atoms. Most metals' empty p shells aren't projected on, so their neighbours' counts and shares take in part of that weight."], "values": {"filled_shells": {"Cu 3d": {"electrons_per_atom": 9.7, "centre_eV": -3.47, "lower_mark_eV": -4.8, "upper_mark_eV": -2.3}, "Ga 4s": {"electrons_per_atom": 1.3, "centre_eV": -7.32, "lower_mark_eV": -10.1, "upper_mark_eV": -1.5}, "Ga 4p": {"electrons_per_atom": 2.9, "centre_eV": -4.04, "lower_mark_eV": -7.5, "upper_mark_eV": -0.7}, "Al 3p": {"electrons_per_atom": 2.8, "centre_eV": -3.97, "lower_mark_eV": -7.6, "upper_mark_eV": -0.6}}, "states_at_the_fermi_level_per_eV_per_atom": 0.31, "mean_states_per_eV_per_atom_in_ranges_from_the_fermi_level": {"−1.5 to 0 eV": 0.33, "−0.3 to 0 eV": 0.3, "0 to 0.3 eV": 0.3, "0 to 1.5 eV": 0.24}, "shares_at_the_fermi_level_percent": {"Cu 3d": 26, "Al 3p": 19, "Ga 4p": 18, "Ga 4s": 4, "the rest": 33}, "states_at_the_fermi_level_per_eV_per_atom_of_its_element": {"Cu 3d": 0.11, "Ga 4s": 0.11, "Ga 4p": 0.44, "Al 3p": 0.46}}, "structure": {"cell": {"a": 4.192, "b": 5.155, "c": 4.475}, "sites": [["Cu", "1a", 0, 0, 0], ["Cu", "1d", 0.5, 0.5, 0.3347], ["Cu", "2g", 0, 0.2488, 0.5017], ["Cu", "2h", 0.5, 0.2503, 0.8319], ["Ga", "1b", 0, 0.5, 1.0003], ["Al", "1c", 0.5, 0, 0.3359]], "relaxed_in": "r²SCAN", "starting_structure": "a guess, made by putting other elements into another crystal's structure, and relaxing or resizing it with learned potentials"}, "ground_state": {"method": "r²SCAN", "program": "our DFT code", "energy_above_hull_meV_per_atom": 3, "magnetic_order": "none"}, "notes_on_the_results": {"notes": ["Within 1.5 eV of the Fermi level the density of states, per eV and atom and averaged over about 0.1 eV, is highest (0.38) at the lower end of that range. Within 1.5 eV of the Fermi level it is lowest (0.19) at the upper end of that range.", "The remaining notes are on the crystal's structure and ground state.", "An estimate puts this formula's other structure higher. It rests on a stored DFT result in VASP's r²SCAN, shifted by a fit to the scale of our DFT code's r²SCAN. Only the shift depends on a structure that a learned potential relaxed."]}, "run_times": {"this_property": ["Our DFT code, r²SCAN single point with density of states (8 atoms, 504 k-points, 3,120-point k-mesh for the density of states): 36 s on 16 vCPUs (AMD EPYC)."]}}